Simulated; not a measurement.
{"material": "P4/nbm BaAl₂Te₄(100) on I4/mmm Bi₂O₂Se(112)", "family": "junctions of semiconductors and insulators", "design": {"substrate": "Bi2O2Se", "film": "BaAl2Te4", "fit": 1}, "method": "One abrupt interface between two stoichiometric slabs in vacuum, at 0 K, with the film strained to the substrate. Indices are on the axes of each space group's standard setting. Each crystal was relaxed beforehand in r²SCAN+rVV10 in VASP. The learned potential PET-MAD ranked its faces and endings, and with D3 chose the arrangement, and but for magnetic metals and some other magnets set the film's thinning and inner displacements and each slab's far face, which DFT holds as they are. r²SCAN+rVV10 in our DFT code (PAW, 480 eV, dipole correction) relaxed up to 6 Å on each side of the interface, and the same atoms of each slab alone, for up to three pairs of endings. The values are those of the pair with the highest work of separation less the cost of its two cuts, which is the potential's less what the bare slabs gain in DFT. Band edges are those of the unstrained bulk crystals in HSE06, plus any spin–orbit shift, lined up by the atoms' potentials in each slab's middle, and followed to the interface along any field there. The spin–orbit shifts of Bi₂O₂Se are HSE06's own, on that build. They're how far the whole zone's edges move, against the mean potential, when the coupling is turned on. The spin–orbit shifts of BaAl₂Te₄ are from r²SCAN in VASP.", "check_against_measurements": {"summary": "The valence offsets were compared with published measurements on 103 pairs, whatever face was measured, and the conduction offsets on 40, many of them derived from measured gaps. They were 0.91 and 0.93 eV off (root mean square). Half of the valence offsets were within 0.38 eV, but 19 missed by over 1 eV, and the worst by 3.9 eV. Sorted afterwards, those with a face that is said to be made neutral by a partly filled plane, or with a warning of a field, did no better than predicting no change, and those with a gap of over 6 eV were about 1.2 eV off. The work and the dipole are unchecked. About a fifth of the library was added after this comparison: most of its magnets, ordered alloys and semimetals, every crystal of over 24 atoms, and those with Pr, Nd or a noble gas.", "properties": {"valence offset": {"bar": "missed, with a mean error in a change of 0.92 eV, against a bar of 0.35 and 1.76 for predicting no change", "least_change_taken_as_resolved": "0.95 eV"}, "conduction offset": {"bar": "missed, with a mean error in a change of 0.70 eV, against a bar of 0.35 and 1.42 for predicting no change", "least_change_taken_as_resolved": "0.95 eV"}}}, "known_limit": "Our DFT code often warns that a k-mesh, which is shifted off Γ, lacks the crystal's symmetry. For 107 bulk crystals with that warning, the HSE06 gaps were within 0.1 eV of VASP's. Its effect on the slabs is untested.", "warnings": ["Nothing tests how far the two crystals would react in time, or whether this interface could be grown. Other faces, endings or oxygen contents can give very different values."], "caution": "Some of these results are doubtful; see the notes after them.", "substrate": {"formula": "Bi2O2Se", "space_group": "I4/mmm", "lattice_lengths_A": [3.884, 3.884, 12.224], "face": "(112)", "cells_in_the_ending": 1, "outer_planes_before_relaxing": "Bi, O₂Se at 0.7 Å, Bi at 1.5 Å, Bi at 2.5 Å", "on_the_relaxed_bare_face": "each element's outermost atom lies at a depth of 0.0 Å for Bi, 0.4 Å for O and 0.4 Å for Se", "hse06_gap_eV": 0.86, "r2scan_rvv10_gap_without_spin_orbit_coupling_eV": 0.85, "spin_orbit_coupling_included": true, "bare_ionisation_energy_eV": 5.27, "bare_electron_affinity_eV": 4.41}, "film": {"formula": "BaAl2Te4", "space_group": "P4/nbm", "lattice_lengths_A": [8.543, 8.543, 6.718], "face": "(100)", "cells_in_the_ending": 1, "outer_planes_before_relaxing": "Te₂, BaAl₂ at 1.4 Å, Te₂ at 2.9 Å", "on_the_relaxed_bare_face": "each element's outermost atom lies at a depth of 0.0 Å for Te, 1.4 Å for Al and 1.6 Å for Ba", "note": "The lattice lengths are the unstrained crystal's, and the bare levels the strained film's.", "hse06_gap_eV": 2.01, "r2scan_rvv10_gap_without_spin_orbit_coupling_eV": 1.94, "spin_orbit_coupling_included": true, "bare_ionisation_energy_eV": 5.71, "bare_electron_affinity_eV": 3.7}, "fit": "2 cells of BaAl₂Te₄(100) on 3 of Bi₂O₂Se(112), with [001] along [11-1], in 110.4 Å² and 205 atoms; the film is strained by −0.2% and −3.5% in the plane and +1.9% along its normal", "values": {"valence_offset_eV": -0.16, "conduction_offset_eV": 0.99, "work_of_separation_J_per_m2": 0.25, "shortest_distance_across_A": 3.14, "interface_dipole_eV": 0.28, "alignment": "straddling (type I), with the lower conduction edge in Bi₂O₂Se and the higher valence edge in Bi₂O₂Se"}, "standard_errors": {}, "definitions": {"valence_offset_eV": "The film's valence edge less the substrate's.", "conduction_offset_eV": "The film's conduction edge less the substrate's.", "work_of_separation_J_per_m2": "The energy to part the interface into two relaxed slabs, with the film still strained.", "shortest_distance_across_A": "The shortest distance between an atom of the substrate and one of the film.", "interface_dipole_eV": "How far joining raises the film's levels against the substrate's, from where a common vacuum level puts them."}, "search": ["the learned potential PET-MAD, with D3's dispersion, relaxed 32 placings, and has a work of separation of 0.25 J/m² for this one", "Bi₂O₂Se ends, before relaxing and in one cell of its face, in Bi, O₂Se at 0.7 Å, Bi at 1.5 Å, Bi at 2.5 Å", "BaAl₂Te₄ ends, before relaxing and in one cell of its face, in Te₂, BaAl₂ at 1.4 Å, Te₂ at 2.9 Å"], "other_endings": [], "bonding": "shortest distance across 3.14 Å (Te–Bi, the film's atom first); contacts within 1.17 times their covalent radii and 0.7 Å of both atoms' shortest: Te–Bi 0.9 per nm² at 3.14 Å, Ba–Se 0.9 per nm² at 3.63 Å", "structure": {"cell_A": [[0.0, 6.701, 0.0], [-16.48, 0.0, 0.0], [0.0, 0.0, 57.6]], "symbols": "Bi O O Se Bi Bi O O Se Bi Bi O O Se Bi Bi O O Se Bi Bi O O Se Bi Bi O O Se Bi Bi O O Se Bi Bi O O Se Bi Bi O O Se Bi Bi O O Se Bi Bi O O Se Bi Bi O O Se Bi Bi O O Se Bi Bi O O Se Bi Bi O O Se Bi Bi O O Se Bi Bi O O Se Bi Bi O O Se Bi Bi O O Se Bi Bi O O Se Bi Bi O O Se Bi Bi O O Se Bi Bi O O Se Bi Bi O O Se Bi Bi O O Se Bi Bi O O Se Bi Bi O O Se Bi Te Te Ba Al Al Te Te Te Te Ba Al Al Te Te Te Te Ba Al Al Te Te Te Te Ba Al Al Te Te Te Te Ba Al Al Te Te Te Te Ba Al Al Te Te Te Te Ba Al Al Te Te Te Te Ba Al Al Te Te Te Te Ba Al Al Te Te Te Te Ba Al Al Te Te", "substrate_atoms": 135, "positions_from_the_learned_potential_A": [[-8.24, 0.8, 7.01], [-6.93, 5.79, 7.34], [-9.55, 5.79, 7.34], [-5.5, 2.23, 7.37], [-8.24, 4.15, 7.98], [-5.5, 6.31, 8.93], [-9.59, 4.52, 9.75], [-6.89, 4.52, 9.75], [-8.24, 1.18, 9.73], [-5.49, 2.85, 10.43], [-8.24, 5.12, 11.53], [-6.87, 3.41, 12.26], [-9.61, 3.41, 12.26], [-5.49, 0.05, 12.26], [-8.24, 1.69, 13.0], [-5.49, 3.99, 14.03], [-9.61, 2.28, 14.77], [-6.87, 2.28, 14.77], [-8.24, 5.63, 14.77], [-5.49, 0.57, 15.5], [-8.24, 2.87, 16.54], [-6.87, 1.15, 17.27], [-9.61, 1.15, 17.27], [-5.49, 4.5, 17.27], [-8.24, 6.14, 18.01], [-5.49, 1.74, 19.04], [-9.61, 0.03, 19.78], [-6.87, 0.03, 19.78], [-8.24, 3.38, 19.78], [-5.49, 5.01, 20.52], [-8.24, 0.61, 21.55], [-6.87, 5.6, 22.29], [-9.61, 5.6, 22.29], [-5.49, 2.25, 22.29], [-8.22, 3.92, 23.01], [-5.5, 6.19, 24.16], [-9.61, 4.49, 24.82], [-6.89, 4.5, 24.8], [-8.26, 1.1, 24.87], [-5.51, 2.74, 25.59], [-8.24, 4.89, 26.6], [-6.92, 3.24, 27.2], [-9.55, 3.23, 27.24], [-11.0, 0.13, 27.58], [-8.23, 1.54, 27.63], [-2.75, 0.8, 7.01], [-1.44, 5.79, 7.34], [-4.06, 5.79, 7.34], [-0.01, 2.23, 7.37], [-2.75, 4.15, 7.98], [-0.0, 6.31, 8.93], [-4.1, 4.52, 9.75], [-1.4, 4.52, 9.75], [-2.75, 1.18, 9.73], [-16.48, 2.85, 10.43], [-2.75, 5.12, 11.53], [-1.37, 3.41, 12.26], [-4.12, 3.41, 12.26], [-0.0, 0.05, 12.26], [-2.75, 1.69, 13.0], [-0.0, 3.99, 14.03], [-4.12, 2.28, 14.77], [-1.37, 2.28, 14.77], [-2.75, 5.63, 14.77], [-0.0, 0.57, 15.5], [-2.75, 2.87, 16.54], [-1.37, 1.15, 17.27], [-4.12, 1.15, 17.27], [-0.0, 4.5, 17.27], [-2.75, 6.14, 18.01], [-0.0, 1.74, 19.04], [-4.12, 0.03, 19.78], [-1.37, 0.03, 19.78], [-2.75, 3.38, 19.78], [0.0, 5.01, 20.52], [-2.75, 0.61, 21.55], [-1.37, 5.6, 22.29], [-4.12, 5.6, 22.29], [-0.0, 2.25, 22.29], [-2.74, 3.94, 23.0], [-16.45, 6.2, 24.13], [-4.1, 4.5, 24.8], [-1.4, 4.52, 24.8], [-2.75, 1.13, 24.82], [-16.48, 2.73, 25.6], [-2.75, 4.87, 26.56], [-1.44, 3.22, 27.21], [-4.07, 3.22, 27.2], [-5.47, 0.0, 27.13], [-2.76, 1.52, 27.52], [-13.74, 0.8, 7.01], [-12.43, 5.79, 7.34], [-15.05, 5.79, 7.34], [-10.99, 2.23, 7.37], [-13.74, 4.15, 7.98], [-10.99, 6.31, 8.93], [-15.08, 4.52, 9.75], [-12.39, 4.52, 9.75], [-13.73, 1.18, 9.73], [-10.99, 2.85, 10.43], [-13.73, 5.12, 11.53], [-12.36, 3.41, 12.26], [-15.11, 3.41, 12.26], [-10.99, 0.05, 12.26], [-13.73, 1.69, 13.0], [-10.99, 3.99, 14.03], [-15.11, 2.28, 14.77], [-12.36, 2.28, 14.77], [-13.73, 5.63, 14.77], [-10.99, 0.57, 15.5], [-13.73, 2.87, 16.54], [-12.36, 1.15, 17.27], [-15.11, 1.15, 17.27], [-10.99, 4.5, 17.27], [-13.73, 6.14, 18.01], [-10.99, 1.74, 19.04], [-15.11, 0.03, 19.78], [-12.36, 0.03, 19.78], [-13.73, 3.38, 19.78], [-10.99, 5.01, 20.52], [-13.73, 0.61, 21.55], [-12.36, 5.6, 22.29], [-15.11, 5.6, 22.29], [-10.99, 2.25, 22.29], [-13.76, 3.9, 23.01], [-11.01, 6.15, 24.07], [-15.07, 4.52, 24.79], [-12.36, 4.48, 24.81], [-13.71, 1.1, 24.71], [-10.97, 2.73, 25.64], [-13.72, 4.87, 26.57], [-12.42, 3.23, 27.22], [-15.04, 3.24, 27.18], [-0.01, 0.12, 27.11], [-13.73, 1.51, 27.52], [-13.89, 5.16, 50.59], [-0.31, 1.81, 50.59], [-2.98, 0.13, 48.94], [-15.34, 0.14, 49.19], [-15.35, 3.48, 49.17], [-13.96, 1.82, 47.67], [-0.24, 5.15, 47.67], [-12.63, 5.14, 46.2], [-1.57, 1.84, 46.19], [-15.34, 0.13, 44.75], [-2.98, 0.14, 44.75], [-2.98, 3.49, 44.74], [-12.62, 1.82, 43.28], [-1.59, 5.15, 43.27], [-13.95, 5.15, 41.86], [-0.26, 1.82, 41.86], [-2.98, 0.14, 40.39], [-15.34, 0.13, 40.39], [-15.34, 3.49, 40.39], [-13.94, 1.83, 38.92], [-0.26, 5.15, 38.93], [-12.62, 5.15, 37.5], [-1.58, 1.83, 37.5], [-15.34, 0.13, 36.04], [-2.98, 0.14, 36.04], [-2.98, 3.49, 36.03], [-12.59, 1.81, 34.55], [-1.58, 5.15, 34.58], [-13.93, 5.22, 33.2], [-0.35, 1.83, 33.19], [-3.0, 0.08, 31.8], [-15.37, 0.17, 31.72], [-15.48, 3.61, 31.84], [-13.8, 1.99, 30.61], [-0.23, 5.21, 30.21], [-5.65, 5.16, 50.59], [-8.55, 1.81, 50.59], [-11.22, 0.13, 48.94], [-7.1, 0.14, 49.19], [-7.11, 3.48, 49.17], [-5.72, 1.82, 47.67], [-8.48, 5.15, 47.67], [-4.39, 5.14, 46.2], [-9.81, 1.84, 46.19], [-7.1, 0.13, 44.75], [-11.22, 0.14, 44.75], [-11.22, 3.49, 44.74], [-4.38, 1.82, 43.28], [-9.83, 5.15, 43.27], [-5.71, 5.15, 41.86], [-8.5, 1.82, 41.86], [-11.22, 0.14, 40.39], [-7.1, 0.13, 40.39], [-7.1, 3.49, 40.39], [-5.7, 1.83, 38.92], [-8.51, 5.15, 38.93], [-4.38, 5.15, 37.5], [-9.82, 1.83, 37.5], [-7.1, 0.13, 36.04], [-11.22, 0.14, 36.04], [-11.22, 3.49, 36.03], [-4.39, 1.82, 34.57], [-9.83, 5.15, 34.56], [-5.68, 5.13, 33.18], [-8.51, 1.77, 33.06], [-11.16, 0.02, 31.58], [-7.05, 0.09, 31.63], [-7.04, 3.45, 31.69], [-5.62, 1.81, 30.24], [-8.44, 5.08, 30.19]], "relaxed_positions_A": [[-8.24, 0.8, 7.01], [-6.93, 5.79, 7.34], [-9.55, 5.79, 7.34], [-5.5, 2.23, 7.37], [-8.24, 4.15, 7.98], [-5.5, 6.31, 8.93], [-9.59, 4.52, 9.75], [-6.89, 4.52, 9.75], [-8.24, 1.18, 9.73], [-5.49, 2.85, 10.43], [-8.24, 5.12, 11.53], [-6.87, 3.41, 12.26], [-9.61, 3.41, 12.26], [-5.49, 0.05, 12.26], [-8.24, 1.69, 13.0], [-5.49, 3.99, 14.03], [-9.61, 2.28, 14.77], [-6.87, 2.28, 14.77], [-8.24, 5.63, 14.77], [-5.49, 0.57, 15.5], [-8.24, 2.87, 16.54], [-6.87, 1.15, 17.27], [-9.61, 1.15, 17.27], [-5.49, 4.5, 17.27], [-8.24, 6.14, 18.01], [-5.49, 1.74, 19.04], [-9.61, 0.03, 19.78], [-6.87, 0.03, 19.78], [-8.24, 3.38, 19.78], [-5.49, 5.01, 20.52], [-8.24, 0.61, 21.55], [-6.87, 5.6, 22.29], [-9.61, 5.6, 22.29], [-5.49, 2.25, 22.29], [-8.21, 3.93, 23.02], [-5.5, 6.18, 24.17], [-9.62, 4.48, 24.82], [-6.9, 4.5, 24.8], [-8.27, 1.09, 24.9], [-5.51, 2.75, 25.61], [-8.25, 4.9, 26.61], [-6.92, 3.26, 27.2], [-9.55, 3.23, 27.24], [-11.0, 0.12, 27.76], [-8.22, 1.56, 27.66], [-2.75, 0.8, 7.01], [-1.44, 5.79, 7.34], [-4.06, 5.79, 7.34], [-0.01, 2.23, 7.37], [-2.75, 4.15, 7.98], [-0.0, 6.31, 8.93], [-4.1, 4.52, 9.75], [-1.4, 4.52, 9.75], [-2.75, 1.18, 9.73], [-16.48, 2.85, 10.43], [-2.75, 5.12, 11.53], [-1.37, 3.41, 12.26], [-4.12, 3.41, 12.26], [0.0, 0.05, 12.26], [-2.75, 1.69, 13.0], [0.0, 3.99, 14.03], [-4.12, 2.28, 14.77], [-1.37, 2.28, 14.77], [-2.75, 5.63, 14.77], [0.0, 0.57, 15.5], [-2.75, 2.87, 16.54], [-1.37, 1.15, 17.27], [-4.12, 1.15, 17.27], [0.0, 4.5, 17.27], [-2.75, 6.14, 18.01], [0.0, 1.74, 19.04], [-4.12, 0.03, 19.78], [-1.37, 0.03, 19.78], [-2.75, 3.38, 19.78], [0.0, 5.01, 20.52], [-2.75, 0.61, 21.55], [-1.37, 5.6, 22.29], [-4.12, 5.6, 22.29], [0.0, 2.25, 22.29], [-2.74, 3.95, 23.0], [-16.46, 6.19, 24.13], [-4.11, 4.5, 24.8], [-1.41, 4.52, 24.8], [-2.77, 1.12, 24.83], [-16.48, 2.72, 25.63], [-2.74, 4.88, 26.55], [-1.44, 3.22, 27.21], [-4.06, 3.23, 27.2], [-5.49, 0.01, 27.15], [-2.76, 1.54, 27.54], [-13.74, 0.8, 7.01], [-12.43, 5.79, 7.34], [-15.05, 5.79, 7.34], [-10.99, 2.23, 7.37], [-13.74, 4.15, 7.98], [-10.99, 6.31, 8.93], [-15.08, 4.52, 9.75], [-12.39, 4.52, 9.75], [-13.73, 1.18, 9.73], [-10.99, 2.85, 10.43], [-13.73, 5.12, 11.53], [-12.36, 3.41, 12.26], [-15.11, 3.41, 12.26], [-10.99, 0.05, 12.26], [-13.73, 1.69, 13.0], [-10.99, 3.99, 14.03], [-15.11, 2.28, 14.77], [-12.36, 2.28, 14.77], [-13.73, 5.63, 14.77], [-10.99, 0.57, 15.5], [-13.73, 2.87, 16.54], [-12.36, 1.15, 17.27], [-15.11, 1.15, 17.27], [-10.99, 4.5, 17.27], [-13.73, 6.14, 18.01], [-10.99, 1.74, 19.04], [-15.11, 0.03, 19.78], [-12.36, 0.03, 19.78], [-13.73, 3.38, 19.78], [-10.99, 5.01, 20.52], [-13.73, 0.61, 21.55], [-12.36, 5.6, 22.29], [-15.11, 5.6, 22.29], [-10.99, 2.25, 22.29], [-13.77, 3.91, 23.01], [-11.01, 6.15, 24.04], [-15.06, 4.52, 24.79], [-12.36, 4.48, 24.82], [-13.7, 1.09, 24.72], [-10.96, 2.76, 25.63], [-13.73, 4.87, 26.57], [-12.42, 3.23, 27.22], [-15.04, 3.24, 27.18], [-0.03, 0.14, 27.11], [-13.71, 1.5, 27.54], [-13.9, 5.18, 50.62], [-0.31, 1.83, 50.63], [-2.99, 0.16, 48.97], [-15.35, 0.16, 49.22], [-15.35, 3.51, 49.21], [-13.96, 1.85, 47.7], [-0.25, 5.17, 47.71], [-12.64, 5.17, 46.23], [-1.57, 1.86, 46.23], [-15.35, 0.16, 44.78], [-2.98, 0.16, 44.78], [-2.99, 3.51, 44.77], [-12.62, 1.84, 43.31], [-1.59, 5.17, 43.31], [-13.95, 5.17, 41.89], [-0.26, 1.84, 41.89], [-2.99, 0.16, 40.42], [-15.34, 0.16, 40.42], [-15.35, 3.51, 40.43], [-13.94, 1.85, 38.96], [-0.27, 5.17, 38.96], [-12.63, 5.17, 37.54], [-1.59, 1.85, 37.54], [-15.35, 0.16, 36.07], [-2.98, 0.16, 36.07], [-2.99, 3.51, 36.07], [-12.6, 1.84, 34.59], [-1.57, 5.16, 34.63], [-13.91, 5.26, 33.22], [-0.35, 1.85, 33.22], [-2.99, 0.07, 31.84], [-15.36, 0.2, 31.76], [-15.47, 3.65, 31.89], [-13.81, 2.04, 30.64], [-0.22, 5.23, 30.24], [-5.66, 5.18, 50.62], [-8.55, 1.83, 50.63], [-11.23, 0.16, 48.97], [-7.11, 0.16, 49.22], [-7.11, 3.51, 49.21], [-5.72, 1.85, 47.7], [-8.49, 5.17, 47.71], [-4.4, 5.17, 46.23], [-9.81, 1.86, 46.23], [-7.11, 0.16, 44.78], [-11.22, 0.16, 44.78], [-11.23, 3.51, 44.77], [-4.38, 1.84, 43.31], [-9.83, 5.17, 43.31], [-5.71, 5.17, 41.89], [-8.5, 1.84, 41.89], [-11.23, 0.16, 40.42], [-7.1, 0.16, 40.42], [-7.11, 3.51, 40.43], [-5.7, 1.85, 38.96], [-8.51, 5.17, 38.96], [-4.39, 5.17, 37.54], [-9.83, 1.85, 37.54], [-7.11, 0.16, 36.07], [-11.22, 0.16, 36.07], [-11.23, 3.51, 36.07], [-4.39, 1.84, 34.61], [-9.84, 5.17, 34.58], [-5.69, 5.15, 33.24], [-8.56, 1.76, 33.05], [-11.15, -0.03, 31.38], [-7.03, 0.11, 31.67], [-7.02, 3.45, 31.74], [-5.59, 1.83, 30.28], [-8.34, 5.08, 30.18]], "largest_force_eV_per_A": 0.022}, "notes_on_the_results": {"warnings": ["The comparison with measurements had no search of the whole zone, and took every spin–orbit shift from r²SCAN, so it doesn't test how the edges of Bi₂O₂Se are found here."]}, "run_times": ["structure search with the learned potential PET-MAD and D3 (205 atoms): 532 s on 16 vCPUs (AMD EPYC).", "r²SCAN+rVV10 potentials and edges of a bulk crystal in our DFT code, 2 runs (5 to 14 atoms): 5 to 7 s each on 16 vCPUs (AMD EPYC).", "HSE06 band edges of a bulk crystal in our DFT code, 2 runs (5 to 14 atoms): 6 to 13 s each on 16 vCPUs (AMD EPYC, Intel Xeon).", "r²SCAN+rVV10 relaxation of a slab in our DFT code, 3 runs (70 to 205 atoms): 105 to 1,837 s each on 16 vCPUs (AMD EPYC, Intel Xeon).", "r²SCAN+rVV10 single point of a slab in our DFT code, 3 runs (70 to 205 atoms): 61 to 691 s each on 16 vCPUs (AMD EPYC).", "HSE06 band edges of Bi₂O₂Se, at listed points and over the zone, in our DFT code (5 atoms): 14 s on 16 vCPUs (AMD EPYC).", "HSE06 band edges of Bi₂O₂Se over the zone, without and with spin–orbit coupling, each started from r²SCAN, in our DFT code (5 atoms): 34 s on 16 vCPUs (Intel Xeon).", "HSE06 band edges of BaAl₂Te₄, at listed points and over the zone, in our DFT code (14 atoms): 21 s on 16 vCPUs (AMD EPYC)."]}